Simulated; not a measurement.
{"formula": "AgTeO4", "space_group": "P2_1/c", "property": "phonon spectrum", "method": {"name": "harmonic phonons by finite displacements in r²SCAN", "program": "The DFT code for the forces and phonopy 4.13 for the interpolation, with our own scripts for the force constants and sums", "known_error": "In our tests of r²SCAN on magnetic insulators, mostly with a U, the highest optical frequency at Γ, without any longitudinal shift, was typically 1% from the measured one and at worst 35% (17 crystals), and the entropy, which lacks the spins' part, up to 22% too low (4)."}, "notes": ["The force constants are from frozen waves at 8 distinct wavevectors, on a superlattice that is at least 9 Å across.", "On a superlattice under 10 Å across the displacements may be off by 5% or more, since it has few of the long waves on which they rest.", "The sums over the modes are given whether or not the crystal survives to each temperature, and leave out anharmonicity, thermal expansion and the spins' part.", "An instability between the calculated wavevectors could be missed, as could a weak one to a uniform strain.", "The Debye temperature is that of a Debye spectrum with the same mean frequency, and can lie far from the usual one, which rests on the sound waves.", "The dispersion's lines are in the reciprocal axes of the conventional cell, and run from Γ up to the wave that doubles the primitive cell. A point with * is interpolated, which is least sure for the lowest branches, and can make a real mode imaginary. On a superlattice under 10 Å across, a low mode with * can be off by half or more, as one was in our test of HfVGe. Without the LO–TO splitting, its longitudinal modes may be too low at ζ = 0, and any interpolated point is less sure.", "Wavevectors q are in the reciprocal axes of the conventional cell.", "The values leave out spin–orbit coupling.", "The remaining notes are on the crystal's structure and ground state.", "r²SCAN can choose the wrong magnetic order, or give one to a crystal that really has none."], "caution": "Some of these results are doubtful; see the notes after them.", "values": {"has_imaginary_modes": false, "highest_frequency_cm-1": 752, "optical_frequencies_at_gamma_cm-1": [100, 108, 136, 142, 148, 173, 190, 208, 234, 245, 248, 267, 282, 286, 294, 301, 307, 396, 425, 439, 443, 451, 472, 494, 524, 558, 610, 618, 618, 649, 669, 684, 746], "frequencies_at_zone_boundary_cm-1": {"q = (1/2, 0, 0)": [57, 71, 84, 85, 124, 131, 136, 176, 182, 190, 191, 227, 247, 253, 262, 275, 283, 297, 303, 312, 400, 409, 427, 452, 475, 497, 498, 532, 565, 609, 619, 653, 657, 671, 683, 747], "q = (1/2, 1/2, 1/2)": [73, 73, 106, 106, 117, 117, 143, 143, 206, 206, 213, 213, 238, 238, 264, 264, 290, 290, 350, 350, 393, 393, 444, 444, 479, 479, 514, 514, 565, 565, 615, 615, 675, 675, 728, 728], "q = (0, 0, 1/2)": [80, 80, 104, 104, 148, 148, 162, 162, 189, 189, 208, 208, 227, 227, 274, 274, 294, 294, 323, 323, 417, 417, 437, 437, 465, 465, 506, 506, 576, 576, 615, 615, 662, 662, 740, 740], "q = (0, 1/2, 1/2)": [84, 84, 112, 112, 128, 128, 154, 154, 186, 186, 221, 221, 234, 234, 255, 255, 283, 283, 340, 340, 416, 416, 421, 421, 482, 482, 517, 517, 576, 576, 611, 611, 673, 673, 730, 730], "q = (0, 1/2, 0)": [85, 85, 107, 107, 142, 142, 149, 149, 193, 193, 194, 194, 264, 264, 270, 270, 279, 279, 319, 319, 415, 415, 436, 436, 487, 487, 489, 489, 578, 578, 618, 618, 649, 649, 741, 741], "q = (1/2, 1/2, 0)": [93, 93, 101, 101, 153, 153, 160, 160, 172, 172, 214, 214, 259, 259, 263, 263, 279, 279, 326, 326, 418, 418, 435, 435, 465, 465, 506, 506, 574, 574, 623, 623, 650, 650, 739, 739], "q = (1/2, 0, 1/2)": [94, 94, 104, 104, 140, 140, 156, 156, 175, 175, 205, 205, 242, 242, 281, 281, 291, 291, 324, 324, 416, 416, 444, 444, 483, 483, 491, 491, 586, 586, 608, 608, 659, 659, 737, 737]}, "dispersion_cm-1": {"(ζ, 0, 0)": {"ζ = 0": [0, 0, 0, 100, 108, 136, 142, 148, 173, 190, 208, 234, 245, 248, 267, 282, 286, 295, 301, 307, 396, 425, 439, 443, 451, 472, 494, 524, 558, 610, 618, 618, 649, 669, 684, 746], "ζ = 1/4*": [35, 42, 83, 95, 102, 129, 141, 158, 175, 196, 204, 231, 246, 251, 264, 279, 287, 294, 305, 306, 398, 418, 426, 446, 477, 486, 487, 528, 561, 609, 618, 631, 659, 669, 683, 747], "ζ = 1/2": [57, 71, 84, 85, 124, 131, 136, 176, 182, 190, 191, 227, 247, 253, 262, 275, 283, 297, 303, 312, 400, 409, 427, 452, 475, 497, 498, 532, 565, 609, 619, 653, 657, 671, 683, 747]}, "(0, ζ, 0)": {"ζ = 0": [0, 0, 0, 100, 108, 136, 142, 148, 173, 190, 208, 234, 245, 248, 267, 282, 286, 295, 301, 307, 396, 425, 439, 443, 451, 472, 494, 524, 558, 610, 618, 618, 649, 669, 684, 746], "ζ = 1/4*": [47, 75, 86, 108, 116, 132, 139, 146, 184, 190, 197, 225, 253, 271, 275, 277, 277, 289, 299, 311, 404, 424, 432, 446, 458, 479, 496, 508, 563, 602, 618, 621, 638, 662, 709, 751], "ζ = 1/2": [85, 85, 107, 107, 142, 142, 149, 149, 193, 193, 194, 194, 264, 264, 270, 270, 279, 279, 319, 319, 415, 415, 436, 436, 487, 487, 489, 489, 578, 578, 618, 618, 649, 649, 741, 741]}, "(0, 0, ζ)": {"ζ = 0": [0, 0, 0, 100, 108, 136, 142, 148, 173, 190, 208, 234, 245, 248, 267, 282, 286, 295, 301, 307, 396, 425, 439, 443, 451, 472, 494, 524, 558, 610, 618, 618, 649, 669, 684, 746], "ζ = 1/4*": [48, 65, 103, 109, 115, 133, 143, 154, 177, 190, 194, 231, 236, 261, 266, 268, 296, 301, 305, 311, 406, 419, 436, 447, 448, 488, 491, 510, 561, 604, 613, 621, 641, 678, 701, 751], "ζ = 1/2": [80, 80, 104, 104, 148, 148, 162, 162, 189, 189, 208, 208, 227, 227, 274, 274, 294, 294, 323, 323, 417, 417, 437, 437, 465, 465, 506, 506, 576, 576, 615, 615, 662, 662, 740, 740]}}, "density_of_states": {"bin_width_cm-1": 40, "percent_of_modes": [0, 3, 9, 9, 8, 7, 10, 7, 3, 0, 8, 6, 7, 1, 5, 7, 5, 1, 4]}, "mean_frequency_cm-1": 356, "mean_frequency_by_element_cm-1": {"Ag": 146, "Te": 243, "O": 436}, "debye_temperature_of_the_mean_frequency_K": 682, "widest_gap_cm-1": 43, "branch_groups": [{"branches": 20, "range_cm-1": [0, 350], "kinetic_energy_percent": {"O": 46, "Ag": 29, "Te": 25}}, {"branches": 8, "range_cm-1": [393, 532], "kinetic_energy_percent": {"O": 91}}, {"branches": 8, "range_cm-1": [558, 752], "kinetic_energy_percent": {"O": 96}}], "zero_point_energy_meV_per_atom": 66.2, "vibrational_free_energy_meV_per_atom": {"50 K": 66, "100 K": 64, "200 K": 55, "298 K": 39, "600 K": -48, "1000 K": -219}, "vibrational_entropy_J_per_K_mol_atoms": {"50 K": 1.2, "100 K": 4.8, "200 K": 12.8, "298 K": 19.6, "600 K": 34.6, "1000 K": 46.8}, "isochoric_heat_capacity_J_per_K_mol_atoms": {"50 K": 2.9, "100 K": 7.9, "200 K": 15.1, "298 K": 19.1, "600 K": 23.1, "1000 K": 24.3}, "isochoric_specific_heat_at_298_K_J_per_g_K": 0.382, "mean_on_site_force_constant_N_per_m": {"Ag": 178, "Te": 601, "O": 209}, "rms_displacement_along_one_axis_at_298_K_Å": {"Ag": 0.077, "Te": 0.056, "O": 0.082}, "rms_displacement_along_one_axis_at_0_K_Å": {"Ag": 0.036, "Te": 0.028, "O": 0.056}, "rms_displacement_by_axis_at_298_K_Å": {"Ag": {"a": 0.085, "b": 0.077, "c": 0.072}, "Te": {"a": 0.062, "b": 0.053, "c": 0.051}, "O": {"a": 0.084, "b": 0.083, "c": 0.078}}}, "structure": {"cell": {"a": 5.679, "b": 4.829, "c": 5.393, "beta": 105.21}, "sites": [["Ag", "2a", 0, 0, 0], ["Te", "2d", 0.5, 0, 0.5], ["O", "4e", 0.1785, 0.1429, 0.3744], ["O", "4e", 0.3863, 0.6896, 0.2687]], "relaxed_in": "r²SCAN", "starting_structure": "a guess, made by putting other elements into another crystal's structure, and relaxing or resizing it with learned potentials"}, "ground_state": {"method": "r²SCAN", "program": "dft", "energy_above_hull_meV_per_atom": 0, "magnetic_order": "antiferromagnetic"}, "notes_on_the_results": {"notes": ["With so small a gap the electrons are smeared by 0.15 eV, as a metal's are, which can put some of them across it.", "The band gap in r²SCAN is too small for Born charges, so the LO–TO splitting is left out near Γ, and the top of each band of modes may be too low. So may the highest frequency, and any gap between the bands may be too wide or not be real.", "The zone's boundary is listed only where a wave doubles the cell. The softest mode there has 72% of its kinetic energy on Te and 28% on O, and moves the atoms mostly along b.", "The forces are those of its calculated antiferromagnetic order at 0 K.", "The remaining notes are on the crystal's structure and ground state.", "Learned potentials relaxed some other structures of this formula and put them higher, and DFT didn't calculate them, so one may still be lower.", "Without a U, the gap in r²SCAN of a compound with moments on an open d shell can be several times too narrow."]}, "run_times": {"this_property": ["r²SCAN single point, 92 runs (spin-polarised): from 29 s (24 atoms, 240 k-points) to 2.0 min (48 atoms, 120 k-points) on 16 vCPUs (AMD EPYC), summing to 2.2 h.", "phonopy, phonon spectrum and thermal properties from given force constants (12 atoms): 3 s on 4 vCPUs (AMD EPYC).", "phonopy, phonon density of states from given force constants (12 atoms): 2 s on 4 vCPUs (AMD EPYC).", "phonopy, phonon dispersion from given force constants (12 atoms): 2 s on 4 vCPUs (AMD EPYC).", "Together these used 35 vCPU-hours."]}}